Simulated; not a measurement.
{"material": "Im-3m Ta(110) on F-43m CdSe(110)", "family": "metals on semiconductors and insulators", "design": {"substrate": "CdSe F-43m", "film": "Ta", "fit": 1}, "method": "One abrupt interface between two stoichiometric slabs in vacuum, at 0 K, with the film strained to the substrate. Indices are on the axes of each space group's standard setting. Each crystal was relaxed beforehand in r²SCAN+rVV10 in VASP. The learned potential PET-MAD ranked its faces and endings, and with D3 chose the arrangement, and but for magnetic metals and some other magnets set the film's thinning and inner displacements and each slab's far face, which DFT holds as they are. r²SCAN+rVV10 in our DFT code (PAW, 480 eV, dipole correction) relaxed up to 6 Å on each side of the interface, and the same atoms of each slab alone, for up to three pairs of endings. The values are those of the pair with the highest work of separation less the cost of its two cuts, which is the potential's less what the bare slabs gain in DFT. Band edges are those of the unstrained bulk crystals in HSE06, plus any spin–orbit shift from r²SCAN in VASP, lined up by the atoms' potentials in each slab's middle, and followed to the interface along any field there.", "check_against_measurements": {"summary": "The barriers were compared with published measurements on 249 pairs, whatever face was measured and with a pair's two barriers related by its measured gap, and were 0.45 eV off for electrons and 0.53 for holes (root mean square), with the largest misses on wide gaps. Their differences between two substrates under one metal beat predicting none, though for electrons only narrowly without the gaps of over 5 eV, but those between two metals on one substrate didn't: they were 0.44 eV off against 0.38, though 70% of those measured at 0.2 eV or more had the right sign. The works were compared with those of 62 pairs, mostly from liquid drops on ceramics or glass and then raised by 28% (the median by which the solid metals' calculated surface energies exceed their liquids' measured surface tensions), and were 0.76 J/m² too high on average, most of all on nitrides, SiC and diamond, and their differences were worse than predicting none (1.04 against 0.54 J/m²). The dipole is unchecked. Where two metals' barriers were calculated to differ by 0.65 eV or more, the measured difference was typically a third of that, so a ranking of metals is the calculation's, and may not hold in real contacts. The 25 electron barriers that were calculated at 0.6 eV or less, with 1.5 eV or more for holes, were 0.5 eV too low on average. About a fifth of the library was added after this comparison: most of its magnets, ordered alloys and semimetals, every crystal of over 24 atoms, and those with Pr, Nd or a noble gas. Eleven electron barriers with those metals, seven of them Cr's, were then 0.77 eV off, or 0.43 without Cr on BN, which was 2.2 eV too low. Three more were stopped unfinished.", "properties": {"electron barrier": {"bar": "missed, with an error in a change of substrate of 0.63 eV, against a bar of 0.40 and 1.31 for predicting no change", "least_change_taken_as_resolved": "0.65 eV"}, "hole barrier": {"bar": "missed, with an error in a change of substrate of 0.80 eV, against a bar of 0.40 and 1.71 for predicting no change", "least_change_taken_as_resolved": "0.8 eV"}}, "failed": {"a barrier's change between two metals on one substrate": "an error of 0.44 eV, against a bar of 0.40 and 0.38 for predicting no change", "work of separation": "an error in a change of 1.04 J/m², against a bar of 0.45 and 0.54 for predicting no change"}}, "known_limit": "Against measurements of liquid metals on crystals with a gap, this method's works of separation did worse than predicting no change. They are those of ideal, clean faces, and can be many times the measured ones, above all on diamond, SiC and nitrides. Our DFT code often warns that a k-mesh, which is shifted off Γ, lacks the crystal's symmetry. For 107 bulk crystals with that warning, the HSE06 gaps were within 0.1 eV of VASP's. Its effect on the slabs is untested.", "warnings": ["Nothing tests how far the two crystals would react in time, or whether this interface could be grown. Other faces, endings or oxygen contents can give very different values."], "caution": "Some of these results are doubtful; see the notes after them.", "substrate": {"formula": "CdSe", "space_group": "F-43m", "lattice_lengths_A": [6.111, 6.111, 6.111], "face": "(110)", "cells_in_the_ending": 1, "outer_planes_before_relaxing": "CdSe, CdSe at 2.2 Å", "on_the_relaxed_bare_face": "each element's outermost atom lies at a depth of 0.0 Å for Se and 0.7 Å for Cd", "hse06_gap_eV": 1.39, "r2scan_rvv10_gap_without_spin_orbit_coupling_eV": 1.01, "spin_orbit_coupling_included": true, "bare_ionisation_energy_eV": 6.18, "bare_electron_affinity_eV": 4.79}, "film": {"formula": "Ta", "space_group": "Im-3m", "lattice_lengths_A": [3.294, 3.294, 3.294], "face": "(110)", "cells_in_the_ending": 1, "outer_planes_before_relaxing": "Ta, Ta at 2.3 Å", "note": "The lattice lengths are the unstrained crystal's, and the bare levels the strained film's.", "bare_work_function_eV": 4.92}, "fit": "17 cells of Ta(110) on 5 of CdSe(110), with [3-35] along [1-11], in 132.0 Å² and 195 atoms; the film is strained by +3.4% and −2.1% in the plane and −0.7% along its normal", "values": {"electron_barrier_eV": -0.15, "hole_barrier_eV": 1.54, "work_of_separation_J_per_m2": 2.28, "shortest_distance_across_A": 2.56, "interface_dipole_eV": 0.28}, "standard_errors": {"electron_barrier_eV": 0.2, "hole_barrier_eV": 0.2, "interface_dipole_eV": 0.2}, "definitions": {"electron_barrier_eV": "The substrate's conduction edge less the Fermi level.", "hole_barrier_eV": "The Fermi level less the substrate's valence edge.", "work_of_separation_J_per_m2": "The energy to part the interface into two relaxed slabs, with the film still strained.", "shortest_distance_across_A": "The shortest distance between an atom of the substrate and one of the film.", "interface_dipole_eV": "How far joining raises the film's levels against the substrate's, from where a common vacuum level puts them.", "standard_errors": "Rough allowances for tied endings, a field in a slab, charge in r²SCAN's bands or a semimetal's gap on the k-mesh. They aren't statistical, and leave out the method's own error."}, "search": ["the learned potential PET-MAD, with D3's dispersion, relaxed 32 placings, and has a work of separation of 2.24 J/m² for this one", "CdSe ends, before relaxing and in one cell of its face, in CdSe, CdSe at 2.2 Å"], "other_endings": [], "bonding": "shortest distance across 2.56 Å (Ta–Se, the film's atom first); contacts within 1.17 times their covalent radii and 0.7 Å of both atoms' shortest: Ta–Se 13.6 per nm² at 2.56–3.15 Å, Ta–Cd 14.4 per nm² at 2.82–3.28 Å", "structure": {"cell_A": [[-8.642, 6.111, 0.0], [-4.321, -12.222, 0.0], [0.0, 0.0, 48.0]], "symbols": "Cd Se Cd Se Cd Se Cd Se Cd Se Cd Se Cd Se Cd Se Cd Se Cd Se Cd Se Cd Se Cd Se Cd Se Cd Se Cd Se Cd Se Cd Se Cd Se Cd Se Cd Se Cd Se Cd Se Cd Se Cd Se Cd Se Cd Se Cd Se Cd Se Cd Se Cd Se Cd Se Cd Se Cd Se Cd Se Cd Se Cd Se Cd Se Cd Se Cd Se Cd Se Cd Se Cd Se Cd Se Cd Se Cd Se Cd Se Cd Se Cd Se Cd Se Cd Se Cd Se Cd Se Cd Se Cd Se Ta Ta Ta Ta Ta Ta Ta Ta Ta Ta Ta Ta Ta Ta Ta Ta Ta Ta Ta Ta Ta Ta Ta Ta Ta Ta Ta Ta Ta Ta Ta Ta Ta Ta Ta Ta Ta Ta Ta Ta Ta Ta Ta Ta Ta Ta Ta Ta Ta Ta Ta Ta Ta Ta Ta Ta Ta Ta Ta Ta Ta Ta Ta Ta Ta Ta Ta Ta Ta Ta Ta Ta Ta Ta Ta Ta Ta Ta Ta Ta Ta Ta Ta Ta Ta", "substrate_atoms": 110, "positions_from_the_learned_potential_A": [[-8.64, -5.63, 8.15], [-6.48, -4.42, 7.42], [-6.48, -3.04, 9.64], [-8.64, -1.51, 9.81], [-8.64, -6.07, 11.97], [-6.48, -4.54, 11.88], [-6.48, -3.06, 14.07], [-8.64, -1.53, 14.07], [-8.64, -6.11, 16.23], [-6.48, -4.58, 16.23], [-6.48, -3.06, 18.39], [-8.64, -1.53, 18.39], [-8.64, -6.11, 20.56], [-6.48, -4.58, 20.56], [-6.48, -3.06, 22.72], [-8.64, -1.53, 22.72], [-8.83, -5.87, 24.65], [-6.46, -4.66, 24.85], [-6.57, -2.94, 26.76], [-8.84, -1.66, 26.94], [-7.78, -6.33, 29.06], [-6.17, -3.23, 29.59], [-8.64, 0.48, 8.15], [-6.48, 1.69, 7.42], [-6.48, 3.07, 9.64], [-8.64, 4.6, 9.81], [-8.64, 0.04, 11.97], [-6.48, 1.57, 11.88], [-6.48, 3.06, 14.07], [-8.64, 4.58, 14.07], [-8.64, -0.0, 16.23], [-6.48, 1.53, 16.23], [-6.48, 3.06, 18.39], [-8.64, 4.58, 18.39], [-8.64, -0.0, 20.56], [-6.48, 1.53, 20.56], [-6.48, 3.06, 22.72], [-8.64, 4.58, 22.72], [-8.61, -0.02, 24.86], [-6.52, 1.61, 24.99], [-6.47, 3.43, 26.93], [-8.72, 4.77, 26.82], [-8.02, -0.49, 29.06], [-6.43, 2.28, 29.37], [-4.32, -5.63, 8.15], [-2.15, -4.42, 7.42], [-2.16, -3.04, 9.64], [-4.32, -1.51, 9.81], [-4.32, -6.07, 11.97], [-2.16, -4.54, 11.88], [-2.16, -3.06, 14.07], [-4.32, -1.53, 14.07], [-4.32, -6.11, 16.23], [-2.16, -4.58, 16.23], [-2.16, -3.06, 18.39], [-4.32, -1.53, 18.39], [-4.32, -6.11, 20.56], [-2.16, -4.58, 20.56], [-2.16, -3.06, 22.72], [-4.32, -1.53, 22.72], [-4.3, -6.2, 24.89], [-2.16, -4.66, 24.85], [-2.04, -3.07, 26.87], [-4.28, -1.6, 26.77], [-4.74, -6.24, 28.98], [-10.03, 1.84, 29.39], [-4.32, 0.48, 8.15], [-6.48, -10.53, 7.42], [-6.48, -9.15, 9.64], [-8.64, -7.62, 9.81], [-4.32, 0.04, 11.97], [-6.48, -10.65, 11.88], [-6.48, -9.17, 14.07], [-8.64, -7.64, 14.07], [-4.32, -0.0, 16.23], [-2.16, 1.53, 16.23], [-6.48, -9.17, 18.39], [-8.64, -7.64, 18.39], [-4.32, 0.0, 20.56], [-2.16, 1.53, 20.56], [-6.48, -9.17, 22.72], [-8.64, -7.64, 22.72], [-4.35, 0.13, 24.75], [-6.47, -10.69, 24.89], [-6.49, -9.05, 26.89], [-8.55, -7.42, 26.84], [-4.44, -0.63, 29.13], [-7.17, -10.01, 29.51], [-4.32, -11.74, 8.15], [-10.8, -4.42, 7.42], [-10.8, -3.04, 9.64], [-4.32, -7.62, 9.81], [-4.32, -12.18, 11.97], [-10.8, -4.54, 11.88], [-10.8, -3.06, 14.07], [-4.32, -7.64, 14.07], [0.0, 0.0, 16.23], [-10.8, -4.58, 16.23], [-10.8, -3.06, 18.39], [-4.32, -7.64, 18.39], [-8.64, 6.11, 20.56], [-10.8, -4.58, 20.56], [-10.8, -3.06, 22.72], [-4.32, -7.64, 22.72], [-12.79, -5.87, 24.65], [-10.81, -4.29, 25.05], [-10.85, -2.22, 28.89], [-4.17, -7.8, 27.0], [-1.09, -0.74, 29.12], [-10.95, -5.8, 29.61], [-4.21, -7.58, 40.58], [-5.86, -7.76, 38.39], [-4.21, -7.58, 36.04], [-5.85, -7.78, 33.73], [-4.17, -7.61, 31.5], [-5.74, -10.1, 40.58], [-3.07, 1.94, 38.39], [-5.74, -10.1, 36.04], [-3.06, 1.95, 33.69], [-5.58, -10.09, 31.5], [-7.52, -7.94, 40.58], [-9.17, -8.12, 38.39], [-7.51, -7.94, 36.04], [-9.16, -8.14, 33.7], [-7.45, -8.01, 31.48], [-9.3, -5.79, 40.58], [-10.95, -5.96, 38.39], [-9.29, -5.79, 36.04], [-10.93, -5.99, 33.74], [-9.25, -5.84, 31.54], [-11.08, -3.63, 40.58], [-4.08, -9.92, 38.39], [-11.07, -3.63, 36.04], [-4.04, -9.93, 33.77], [-11.06, -3.69, 31.44], [-2.94, -0.4, 40.58], [-4.59, -0.57, 38.39], [-2.94, -0.39, 36.04], [-4.6, -0.56, 33.69], [-2.86, -0.32, 31.45], [-4.72, 1.76, 40.58], [-6.37, 1.58, 38.39], [-4.72, 1.76, 36.04], [-6.39, 1.59, 33.65], [-4.75, 1.75, 31.32], [-6.5, 3.92, 40.58], [-8.15, 3.74, 38.39], [-6.5, 3.92, 36.04], [-8.15, 3.73, 33.7], [-6.49, 3.93, 31.39], [-12.6, -6.15, 40.58], [-1.29, -0.21, 38.39], [-12.6, -6.15, 36.04], [-1.3, -0.22, 33.76], [-12.6, -6.17, 31.55], [-4.47, -2.91, 40.58], [-6.12, -3.09, 38.39], [-4.46, -2.91, 36.04], [-6.13, -3.07, 33.68], [-4.42, -2.87, 31.48], [-6.25, -0.75, 40.58], [-7.9, -0.93, 38.39], [-6.24, -0.75, 36.04], [-7.91, -0.92, 33.69], [-6.3, -0.78, 31.43], [-8.03, 1.4, 40.58], [-9.68, 1.22, 38.39], [-8.02, 1.4, 36.04], [-9.69, 1.23, 33.66], [-8.06, 1.42, 31.29], [-1.16, -2.55, 40.58], [-2.81, -2.73, 38.39], [-1.16, -2.55, 36.04], [-2.82, -2.73, 33.73], [-1.23, -2.56, 31.47], [-5.99, -5.43, 40.58], [-7.64, -5.61, 38.39], [-5.99, -5.43, 36.04], [-7.61, -5.61, 33.75], [-6.04, -5.43, 31.36], [-7.77, -3.27, 40.58], [-9.42, -3.45, 38.39], [-7.77, -3.27, 36.04], [-9.44, -3.46, 33.75], [-7.9, -3.29, 31.48], [-9.55, -1.11, 40.58], [-11.2, -1.29, 38.39], [-9.55, -1.11, 36.04], [-11.21, -1.28, 33.73], [-9.65, -1.16, 31.49], [-2.69, -5.07, 40.58], [-4.34, -5.25, 38.39], [-2.69, -5.07, 36.04], [-4.37, -5.24, 33.71], [-2.79, -5.08, 31.4]], "relaxed_positions_A": [[-8.64, -5.63, 8.15], [-6.48, -4.42, 7.42], [-6.48, -3.04, 9.64], [-8.64, -1.51, 9.81], [-8.64, -6.07, 11.97], [-6.48, -4.54, 11.88], [-6.48, -3.06, 14.07], [-8.64, -1.53, 14.07], [-8.64, -6.11, 16.23], [-6.48, -4.58, 16.23], [-6.48, -3.06, 18.39], [-8.64, -1.53, 18.39], [-8.64, -6.11, 20.56], [-6.48, -4.58, 20.56], [-6.48, -3.06, 22.72], [-8.64, -1.53, 22.72], [-8.82, -5.88, 24.68], [-6.45, -4.66, 24.84], [-6.58, -2.93, 26.78], [-8.86, -1.68, 26.94], [-7.78, -6.31, 29.09], [-6.14, -3.29, 29.6], [-8.64, 0.48, 8.15], [-6.48, 1.69, 7.42], [-6.48, 3.07, 9.64], [-8.64, 4.6, 9.81], [-8.64, 0.04, 11.97], [-6.48, 1.57, 11.88], [-6.48, 3.06, 14.07], [-8.64, 4.58, 14.07], [-8.64, 0.0, 16.23], [-6.48, 1.53, 16.23], [-6.48, 3.06, 18.39], [-8.64, 4.58, 18.39], [-8.64, 0.0, 20.56], [-6.48, 1.53, 20.56], [-6.48, 3.06, 22.72], [-8.64, 4.58, 22.72], [-8.6, -0.03, 24.89], [-6.51, 1.62, 24.98], [-6.47, 3.43, 26.95], [-8.73, 4.74, 26.8], [-7.99, -0.53, 29.09], [-6.44, 2.32, 29.39], [-4.32, -5.63, 8.15], [-2.15, -4.42, 7.42], [-2.16, -3.04, 9.64], [-4.32, -1.51, 9.81], [-4.32, -6.07, 11.97], [-2.16, -4.54, 11.88], [-2.16, -3.06, 14.07], [-4.32, -1.53, 14.07], [-4.32, -6.11, 16.23], [-2.16, -4.58, 16.23], [-2.16, -3.06, 18.39], [-4.32, -1.53, 18.39], [-4.32, -6.11, 20.56], [-2.16, -4.58, 20.56], [-2.16, -3.06, 22.72], [-4.32, -1.53, 22.72], [-4.3, -6.2, 24.9], [-2.15, -4.67, 24.83], [-2.05, -3.11, 26.9], [-4.28, -1.62, 26.76], [-4.71, -6.25, 29.0], [-10.01, 1.85, 29.4], [-4.32, 0.48, 8.15], [-6.48, -10.53, 7.42], [-6.48, -9.15, 9.64], [-8.64, -7.62, 9.81], [-4.32, 0.04, 11.97], [-6.48, -10.65, 11.88], [-6.48, -9.17, 14.07], [-8.64, -7.64, 14.07], [-4.32, 0.0, 16.23], [-2.16, 1.53, 16.23], [-6.48, -9.17, 18.39], [-8.64, -7.64, 18.39], [-4.32, 0.0, 20.56], [-2.16, 1.53, 20.56], [-6.48, -9.17, 22.72], [-8.64, -7.64, 22.72], [-4.35, 0.13, 24.76], [-6.47, -10.67, 24.88], [-6.49, -9.04, 26.93], [-8.55, -7.42, 26.85], [-4.45, -0.65, 29.15], [-7.19, -10.05, 29.52], [-4.32, -11.74, 8.15], [-10.8, -4.42, 7.42], [-10.8, -3.04, 9.64], [-4.32, -7.62, 9.81], [-4.32, -12.18, 11.97], [-10.8, -4.54, 11.88], [-10.8, -3.06, 14.07], [-4.32, -7.64, 14.07], [0.0, 0.0, 16.23], [-10.8, -4.58, 16.23], [-10.8, -3.06, 18.39], [-4.32, -7.64, 18.39], [-8.64, 6.11, 20.56], [-10.8, -4.58, 20.56], [-10.8, -3.06, 22.72], [-4.32, -7.64, 22.72], [-12.8, -5.87, 24.67], [-10.8, -4.29, 25.03], [-10.92, -2.16, 28.98], [-4.15, -7.82, 26.98], [-1.06, -0.73, 29.13], [-10.96, -5.86, 29.65], [-4.22, -7.6, 40.59], [-5.87, -7.78, 38.4], [-4.21, -7.6, 36.05], [-5.87, -7.78, 33.76], [-4.18, -7.61, 31.53], [-5.74, -10.12, 40.59], [-3.07, 1.93, 38.4], [-5.74, -10.11, 36.05], [-3.07, 1.94, 33.71], [-5.57, -10.08, 31.5], [-7.52, -7.96, 40.59], [-9.17, -8.14, 38.4], [-7.52, -7.96, 36.05], [-9.17, -8.14, 33.73], [-7.45, -7.99, 31.49], [-9.3, -5.8, 40.59], [-10.95, -5.98, 38.4], [-9.3, -5.8, 36.05], [-10.93, -5.99, 33.81], [-9.22, -5.82, 31.57], [-11.08, -3.65, 40.59], [-4.09, -9.93, 38.4], [-11.08, -3.64, 36.05], [-4.06, -9.93, 33.79], [-11.06, -3.67, 31.47], [-2.95, -0.41, 40.59], [-4.6, -0.59, 38.4], [-2.94, -0.41, 36.05], [-4.6, -0.57, 33.72], [-2.86, -0.32, 31.45], [-4.73, 1.75, 40.59], [-6.38, 1.57, 38.4], [-4.72, 1.75, 36.05], [-6.39, 1.57, 33.69], [-4.77, 1.75, 31.34], [-6.51, 3.9, 40.59], [-8.16, 3.73, 38.4], [-6.5, 3.9, 36.05], [-8.16, 3.72, 33.73], [-6.5, 3.98, 31.41], [-12.61, -6.16, 40.59], [-1.29, -0.23, 38.4], [-12.6, -6.16, 36.05], [-1.3, -0.22, 33.8], [-12.64, -6.16, 31.59], [-4.47, -2.93, 40.59], [-6.12, -3.1, 38.4], [-4.47, -2.93, 36.05], [-6.13, -3.09, 33.71], [-4.38, -2.87, 31.5], [-6.25, -0.77, 40.59], [-7.9, -0.95, 38.4], [-6.25, -0.77, 36.05], [-7.9, -0.94, 33.73], [-6.29, -0.79, 31.46], [-8.03, 1.39, 40.59], [-9.68, 1.21, 38.4], [-8.03, 1.39, 36.05], [-9.68, 1.22, 33.7], [-8.04, 1.42, 31.31], [-1.17, -2.57, 40.59], [-2.82, -2.74, 38.4], [-1.16, -2.57, 36.05], [-2.81, -2.74, 33.77], [-1.24, -2.52, 31.47], [-6.0, -5.44, 40.59], [-7.65, -5.62, 38.4], [-5.99, -5.44, 36.05], [-7.61, -5.61, 33.78], [-6.05, -5.45, 31.39], [-7.78, -3.29, 40.59], [-9.43, -3.46, 38.4], [-7.77, -3.28, 36.05], [-9.44, -3.46, 33.78], [-7.9, -3.28, 31.48], [-9.56, -1.13, 40.59], [-11.21, -1.31, 38.4], [-9.55, -1.13, 36.05], [-11.21, -1.29, 33.78], [-9.63, -1.14, 31.52], [-2.69, -5.08, 40.59], [-4.34, -5.26, 38.4], [-2.69, -5.08, 36.05], [-4.35, -5.25, 33.72], [-2.78, -5.11, 31.4]], "largest_force_eV_per_A": 0.059}, "notes_on_the_results": {"warnings": ["The Fermi level has reached r²SCAN's own conduction band, whose carriers hold it back, so the barriers are less sure. The edges are read just behind the relaxed atoms.", "A negative barrier's size isn't reliable, since the edges were corrected after the charge had settled, and the k-mesh misses the band's extremum. It means that there is little or no barrier, and that the other is about the gap.", "The joined cell has rearranged, moving an atom of Cd in CdSe by 2.1 Å, and another search could end elsewhere.", "The crystals have begun to react or mix, and the values include that. These atoms have lost at least half of their shortest bonds to their own crystal, and are bonded to the other: 1 Cd of CdSe (from Se to Ta)."]}, "run_times": ["structure search with the learned potential PET-MAD and D3 (195 atoms): 313 s on 16 vCPUs (AMD EPYC).", "r²SCAN+rVV10 potentials and edges of a bulk crystal in our DFT code (2 atoms): 6 s on 16 vCPUs (Intel Xeon).", "HSE06 band edges of a bulk crystal in our DFT code (2 atoms): 11 s on 16 vCPUs (Intel Xeon).", "r²SCAN+rVV10 relaxation of a slab in our DFT code, 3 runs (85 to 195 atoms): 91 to 2,152 s each on 16 vCPUs (AMD EPYC, Intel Xeon).", "r²SCAN+rVV10 single point of a slab in our DFT code (195 atoms): 951 s on 60 vCPUs (Intel Xeon).", "r²SCAN+rVV10 single point of a slab in our DFT code, 2 runs (85 to 110 atoms): 188 to 600 s each on 16 vCPUs (Intel Xeon)."]}